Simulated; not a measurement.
{"property": "nucleation of a metal on a surface: a small cluster, flat against heaped", "metal": "Pt", "atoms": 4, "substrate": "monolayer h-BN", "series": ["Pt clusters on monolayer h-BN, by the number of atoms", "Clusters of 4 atoms on monolayer h-BN, by the metal", "Clusters of 4 Pt atoms, by the substrate"], "slab": "It's one free-standing layer. Its cell has 50 atoms.", "method": "Plane-wave PAW DFT, with a dipole correction, a 2×2 k-mesh and 0.03 eV of Gaussian smearing, from which the energies are extrapolated to none. r²SCAN+rVV10 (cutoff 570 eV) chose the structures. PBEsol (510 eV) and rev-vdW-DF2 (510 eV) relaxed those again wherever they give a value, with no wider search. Each of these has its own lattice constant. HSE06+D3(BJ) (510 eV) gives single points on r²SCAN+rVV10's structures. In the DFT code each final energy had a search for lower electronic states with collinear spins, which doesn't try every magnetic order. There is no spin–orbit, zero-point or thermal term, and no vibrations were calculated. The free atom is in each method's lowest state, which needn't be the real atom's.", "search": "The learned potentials PET-MAD-S v1.6.0 and PET-OMat-S v1.0.0 (with D3) and a third one relaxed 450 random, grown and altered starts, and any that split or came within 4.3 Å of its periodic image was dropped. r²SCAN+rVV10 at 450 eV on a 1×1 k-mesh shifted off Γ began to relax 19 of their low structures, and went on with 10, of which 3 had the full settings. A potential also chose some of the relaxations' steps, but every structure here ends on DFT's own forces (at most 0.06 eV/Å, or 0.08 in the other relaxed methods).", "definitions": "A cluster is heaped if an atom sits on top of others, or stands over 1.2 Å above one and clearly further from the slab, so an upright one counts. Any other is called flat, and can be tilted, puckered or even three-dimensional. Either may be a saddle. One under which a bond of the slab has parted counts apart, as reacted. Reactions, alloying and defects weren't searched for. But for their difference, the energies are of the lower of flat and heaped, and a positive binding is a gain.", "known_errors": "This method missed our own marks against measurements. In r²SCAN+rVV10, dimers' binding on metals had a median error of 47% (0.09 eV; always guessing the measured median gives 34%), too strong in 6 of 14, with the right sign in 10 of 11 changes over 0.1 eV. Lone atoms' binding, nearly all on metals, had a median error of 26% (0.53 eV; always guessing the measured median gives 15%), too strong in 21 of 26, with the right sign in 48 of 62 changes over 0.1 eV. Whether the flat cluster of six is the lower gave the observed wetting in 50 of 59 pairs, and wrongly said 'wets' in 9 and 'does not wet' in 0, while guessing that metals alone are wetted gets 50. No nitride, silica or passivated face was among these. A search of twice the effort from another seed, on 25 random pairs of this sort, ended over 0.1 eV lower for 8 of 129 structures and as much higher for 1 (by at most 1.2 eV, or 11% of that one's binding against free atoms). It found 6 forms that the first hadn't, and missed 3. With a denser mesh (and a metal one layer thicker) or a wider sheet, the binding per atom of 12 clusters of four against free atoms moved by at most 0.09 eV (2%). Heaped less flat moved by at most 0.11 eV (10% of its mean size), but for one case whose new search missed the lowest heap, by 2.0 eV.", "doubts": ["Some of these results are doubtful; see the notes after them."], "energies_eV": {"binding per atom, against lone adatoms": {"r²SCAN+rVV10": 1.73, "PBEsol": 1.69, "rev-vdW-DF2": 1.61, "HSE06+D3(BJ)": 1.54}, "binding of the last atom, against a lone adatom": {"r²SCAN+rVV10": 2.63, "PBEsol": 2.59, "rev-vdW-DF2": 2.41}, "energy per atom over the bulk metal": {"r²SCAN+rVV10": 2.67, "PBEsol": 2.62, "rev-vdW-DF2": 2.49}, "binding per atom, against free atoms": {"r²SCAN+rVV10": 3.44, "PBEsol": 3.79, "rev-vdW-DF2": 3.41, "HSE06+D3(BJ)": 3.03}, "binding against two clusters, of 2 and 2 atoms": {"r²SCAN+rVV10": 3.71, "PBEsol": 4.22, "rev-vdW-DF2": 3.62, "HSE06+D3(BJ)": 3.81}}, "agreement_on_the_sign": {"binding per atom, against lone adatoms": "all 4 methods agree"}, "changes_of_form": ["Of the flat structures that r²SCAN+rVV10 followed, 7 became heaped. So the one that is given may be barely stable, or a saddle."], "structures_in_r²SCAN+rVV10": {"surface_cell_ang": [[12.5, 0.0], [6.25, 10.82]], "flat": {"shape": "planar", "raised_atoms": 0, "distances_between_neighbours_ang": [2.47, 2.5, 2.52, 2.56], "each_atom's_nearest_in_the_slab_ang": ["B 2.29", "N 2.02", "N 2.30, B 2.53", "B 2.22"], "heights_over_the_clean_slab's_highest_atom_but_H_ang": [2.72, 2.36, 2.42, 2.5], "largest_move_of_a_slab_atom_but_H_ang": 0.47, "bader_charge_e": -0.21, "atoms'_Hirshfeld_moments_muB": [0.3, 0.1, 1.0, 0.5], "moment_of_the_cell_muB": 2.0, "highest_filled_and_lowest_empty_level_on_the_mesh_from_the_vacuum_eV": [-4.99, -4.24], "binding_within_the_cluster_lifted_off_and_frozen_eV": 10.21, "binding_of_that_frozen_cluster_to_the_slab_eV": 1.33, "distance_to_its_periodic_image_ang": 8.0, "atoms_from_its_middle_ang": ["Pt -0.28 -0.44 0.22", "Pt -0.31 -2.88 -0.14", "Pt -0.91 2.02 -0.08", "Pt 1.50 1.30 0.00"], "nearest_slab_atoms_ang": ["N -0.28 -2.38 -2.09", "B 1.01 1.24 -2.16", "B -0.28 -0.84 -2.04", "N -0.30 1.99 -2.30", "B -1.57 -3.09 -2.30", "B -1.56 1.25 -2.40", "B 1.01 -3.09 -2.32", "N 2.25 2.00 -2.44", "B -0.28 3.44 -2.43", "N 0.97 -0.19 -2.43", "N -1.55 -0.19 -2.42", "N -1.53 -4.52 -2.47", "N -2.79 1.98 -2.58", "N 0.97 -4.52 -2.49", "B 3.48 1.26 -2.55", "N -1.53 4.15 -2.52", "B -0.28 -5.24 -2.52", "B 2.23 3.43 -2.49", "B 2.21 -0.90 -2.49"]}, "heaped": {"shape": "three-dimensional", "raised_atoms": 1, "distances_between_neighbours_ang": [2.5, 2.52, 2.52, 2.63, 2.64, 2.8], "each_atom's_nearest_in_the_slab_ang": ["N 2.27, B 2.37", "B 4.38", "N 2.22, B 2.33", "N 2.23, B 2.35"], "heights_over_the_clean_slab's_highest_atom_but_H_ang": [2.11, 4.06, 2.07, 2.09], "largest_move_of_a_slab_atom_but_H_ang": 0.48, "bader_charge_e": -0.1, "atoms'_Hirshfeld_moments_muB": [0.7, 0.3, 0.5, 0.5], "moment_of_the_cell_muB": 2.0, "highest_filled_and_lowest_empty_level_on_the_mesh_from_the_vacuum_eV": [-4.44, -3.92], "binding_within_the_cluster_lifted_off_and_frozen_eV": 10.94, "binding_of_that_frozen_cluster_to_the_slab_eV": 2.82, "distance_to_its_periodic_image_ang": 10.1, "atoms_from_its_middle_ang": ["Pt -0.79 -1.28 -0.47", "Pt 0.02 0.05 1.48", "Pt -0.81 1.35 -0.51", "Pt 1.58 -0.12 -0.50"], "nearest_slab_atoms_ang": ["N -1.27 2.12 -2.54", "N 2.47 -0.04 -2.53", "N -1.26 -2.19 -2.50", "B 0.00 1.37 -2.70", "B 1.20 -0.77 -2.72", "B -1.26 -0.73 -2.73", "B -2.54 1.39 -2.60", "B 2.48 1.43 -2.59", "B 0.01 -2.94 -2.61", "N -0.02 -0.04 -3.06", "B 3.74 -0.78 -2.52", "B -1.27 3.58 -2.52", "N 1.24 -2.23 -2.79", "B -2.53 -2.93 -2.49", "N 1.24 2.14 -2.76", "N -2.54 -0.04 -2.78"]}}, "states_in_HSE06+D3(BJ)": {"flat": {"moment_of_the_cell_muB": 2.0, "highest_filled_and_lowest_empty_level_on_the_mesh_from_the_vacuum_eV": [-5.31, -3.69]}, "heaped": {"moment_of_the_cell_muB": 2.0, "highest_filled_and_lowest_empty_level_on_the_mesh_from_the_vacuum_eV": [-4.91, -3.46]}, "clean slab": {"band_edges_from_the_vacuum_on_a_3x3_mesh_through_Gamma_eV": [-6.57, -0.9]}}, "lone_adatom": {"binding_against_the_free_atom_eV": {"r²SCAN+rVV10": 1.71, "PBEsol": 2.1, "rev-vdW-DF2": 1.81, "HSE06+D3(BJ)": 1.49}, "in_r²SCAN+rVV10": {"each_atom's_nearest_in_the_slab_ang": ["N 2.00"], "heights_over_the_clean_slab's_highest_atom_but_H_ang": [2.13], "largest_move_of_a_slab_atom_but_H_ang": 0.16, "bader_charge_e": -0.1, "atoms'_Hirshfeld_moments_muB": [0.0], "moment_of_the_cell_muB": 0.0, "highest_filled_and_lowest_empty_level_on_the_mesh_from_the_vacuum_eV": [-5.32, -3.24]}}, "free_atom's_unpaired_electrons": {"r²SCAN+rVV10": 2.0, "PBEsol": 2.0, "rev-vdW-DF2": 2.0, "HSE06+D3(BJ)": 2.0}, "bulk_metal_cohesive_energy_eV": {"r²SCAN+rVV10": 6.11, "PBEsol": 6.41, "rev-vdW-DF2": 5.9}, "clean_slab_in_r²SCAN+rVV10": {"band_edges_from_the_vacuum_on_a_3x3_mesh_through_Gamma_eV": [-6.04, -0.84]}, "other_runs": "Those of the lone adatom, the clean slab and the other references are in this pair's record of two atoms, and each smaller cluster's in its own.", "notes_on_the_results": {"doubts": ["With 4 Pt, a flat structure that was about 1.1 eV lower on the rough settings didn't keep that form as it was relaxed further. So the flat one that is left lies high, and the energies that would rest on it are left out.", "The program questioned the state or energy of the free atom in PBEsol (fractionally_occupied_shell) and the free atom in rev-vdW-DF2 (fractionally_occupied_shell)."]}, "run_times": ["relaxations with a learned potential, and not DFT, 5 runs (54 atoms): 1 to 17 s each on one shared H100.", "search for a cluster's structures on the learned potential PET-MAD-S v1.6.0 (54 atoms): 253 s on 8 vCPUs (AMD EPYC).", "search for a cluster's structures on the learned potential PET-OMat-S v1.0.0 (54 atoms): 246 s on 8 vCPUs (AMD EPYC).", "r²SCAN+rVV10 points of a first look at a cluster, in the DFT code, 6 runs (54 atoms): 33 to 55 s each on 8 vCPUs (AMD EPYC).", "r²SCAN+rVV10 points of a first look at a cluster (first steps chosen on PET-MAD-S v1.6.0, corrected to them), in the DFT code, 3 runs (54 atoms): 51 to 176 s each on 8 vCPUs (AMD EPYC, Intel Xeon).", "r²SCAN+rVV10 points of a first look at a cluster (first steps chosen on PET-OMat-S v1.0.0, corrected to them), in the DFT code, 10 runs (54 atoms): 41 to 154 s each on 8 vCPUs (AMD EPYC, Intel Xeon).", "r²SCAN+rVV10 points that relax a cluster (first steps chosen on PET-OMat-S v1.0.0, corrected to them), in the DFT code, 8 runs (54 atoms): 180 to 516 s each on 8 vCPUs (AMD EPYC, AMD EPYC 9755, Intel Xeon).", "r²SCAN+rVV10 points that relax a cluster, with the search for lower states (first steps chosen on PET-OMat-S v1.0.0, corrected to them), in the DFT code, 2 runs (54 atoms): 203 to 324 s each on 16 vCPUs (AMD EPYC).", "r²SCAN+rVV10 points that relax a cluster, in the DFT code (54 atoms): 60 s on 8 vCPUs (AMD EPYC 9755).", "r²SCAN+rVV10 points that relax a cluster (first steps chosen on PET-MAD-S v1.6.0, corrected to them), in the DFT code (54 atoms): 282 s on 8 vCPUs (AMD EPYC 9755).", "r²SCAN+rVV10 points that relax a cluster, with the search for lower states, in the DFT code (54 atoms): 179 s on 16 vCPUs (Intel Xeon).", "PBEsol points that relax a cluster, with the search for lower states, in the DFT code (54 atoms): 223 s on 16 vCPUs (Intel Xeon).", "rev-vdW-DF2 points that relax a cluster, with the search for lower states, in the DFT code (54 atoms): 414 s on 16 vCPUs (Intel Xeon).", "HSE06+D3(BJ) single point of a cluster on its slab, with the search for lower states, in the DFT code, 2 runs (54 atoms): 1,003 to 1,888 s each on 32 vCPUs (AMD EPYC 9755, Intel Xeon).", "r²SCAN+rVV10 single points of a cluster lifted off its slab, with the search for lower states, in the DFT code, 2 runs (4 atoms): 271 to 501 s each on 8 vCPUs (AMD EPYC 9755).", "PBEsol points that relax a cluster, with the search for lower states (first steps chosen on PET-OMat-S v1.0.0, corrected to them), in the DFT code (54 atoms): 225 s on 16 vCPUs (Intel Xeon 6975P-C).", "rev-vdW-DF2 points that relax a cluster, with the search for lower states (first steps chosen on PET-OMat-S v1.0.0, corrected to them), in the DFT code (54 atoms): 187 s on 16 vCPUs (AMD EPYC)."]}